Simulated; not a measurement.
{"formula": "Cu3TiTe3Se", "space_group": "R3m", "property": "Bader charges", "method": {"name": "r²SCAN+rVV10, with Bader's analysis of the density", "program": "our DFT code", "known_error": "In our tests on over 100 crystals, our DFT code's and VASP's mean charges of an element differed by 0.01 e in the median, and by about 0.3 e at most, in perchlorates, where our DFT code's match a calculation with all the electrons."}, "notes": ["A Bader charge is not an oxidation state: in a salt it's usually smaller, and in an alloy it also counts how the atoms share the space.", "Our own script averages the atoms' charges, and gives any maximum of the density on a bond between two like atoms of a non-metal or metalloid to those atoms.", "Electrons between the atoms, as in an electride, count as an atom's unless the density has a maximum there.", "The values leave out spin–orbit coupling."], "values": {"mean_charges_e": {"Cu": 0.18, "Ti": 1.49, "Te": -0.44, "Se": -0.74}, "mean_basin_volumes_Å3": {"Cu": 15.8, "Ti": 10.8, "Te": 35.4, "Se": 29.6}}, "structure": {"cell": {"a": 8.229, "c": 9.925}, "sites": [["Cu", "9b", 0.1629, 0.8371, 0], ["Ti", "3a", 0, 0, 0.1747], ["Te", "9b", 0.1756, 0.8244, 0.2596], ["Se", "3a", 0, 0, 0.9308]], "relaxed_in": "r²SCAN+rVV10", "starting_structure": "a guess, made by putting other elements into another crystal's structure, and relaxing or resizing it with learned potentials"}, "ground_state": {"method": "r²SCAN+rVV10", "program": "our DFT code", "energy_above_hull_meV_per_atom": 27, "magnetic_order": "none"}, "run_times": {"this_property": ["Our DFT code, r²SCAN+rVV10 single point with Bader charges (8 atoms, 500 k-points): 67 s on 4 vCPUs (Intel Xeon)."]}}